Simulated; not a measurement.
{"film": "amorphous InGaZnO₄ of low density (4.75 g/cm³)", "defect": "one added F", "series": "Added F atoms in amorphous InGaZnO₄ of low density (4.75 g/cm³), from site to site", "method": "Plane-wave PAW DFT in our DFT code, at the one k-point (¼, ¼, ¼) and at the film's own fixed lattice. r²SCAN found the structures, with the middle of a smooth cutoff at 330 eV in the searches and then at 540 eV. HSE06, DD-PBE0 and HISS are single points at those structures, at 510 eV. DD-PBE0 has 1/ε∞ = 0.337 of exact exchange, by the film's calculated ε∞, and HISS is a double range-separated hybrid. An even number of electrons was relaxed without spin, and then tested for a lower magnetic state in r²SCAN, but not in the hybrids. \"HSE06, relaxed\" is no single point, but has each structure converged again in HSE06. At each charge DFT relaxed starting structures about the site. Where a first round of those gave a form of the wanted sort, with an even number of electrons, a learned potential proposed more. The lowest form of that sort was taken, which needn't be the lowest in the cell. Where hops were searched, it then settled, step by step, into any lower minimum that it reaches with its charge kept, either over less than 0.2 eV or, if that minimum is no hop away, by a way no higher than its lowest hop. The film wasn't annealed about it. Only the ion F⁻ was searched, between the film's atoms or in the place of an O that it pushes out. The first starts lay within about 3.5 Å of the chosen O, and were followed wherever they relaxed to. A hop moves the defect by over 1.5 Å, or changes which anions are bonded to each other. It keeps its charge all the way, and in r²SCAN has a barrier back of at least 0.15 eV. Ways on which the charge leaves for a band weren't aimed at, and don't count. A move of under 2.5 Å counts only if the ion both loses a metal and gains one. Changing places with an O was hardly searched. A hop may only cross the void that it's in, and leaving that can take several times as much, so the lowest doesn't show how mobile it is. A hop's barrier is r²SCAN's highest saddle over the start, with no zero-point energy or correction for images. Where it has several, those within 0.1 eV of that one were tested too, and some lower ones, as where its prefactor is large. Its rate adds the waiting time over any of them that lengthens the wait by a quarter or more in some method. An untested one may still be the slowest. A rate is along that one way, and counts no time in any minimum but the start. A hop's end may fall further. A single hop may be undone, so these aren't the activation energies of diffusion. Climbing-image nudged elastic bands (NEBs) ran towards the likeliest neighbouring minima. A saddle was sought at each hump, and any that converged was relaxed down both sides, until saddles, or NEBs with no hump, joined the two ends, or a few rounds had run. The lowest hops found are given, with each sort of end in turn. Rates are from harmonic transition-state theory with quantum modes and no thermal expansion, times Skodje and Truhlar's tunnelling factor for a parabolic barrier. A prefactor is one saddle's rate divided by exp(−barrier/kT), so it includes the zero-point energy, which the barrier leaves out. Every method's rate has r²SCAN's prefactor, in which any other mode within 15 cm⁻¹ of zero counts as 15. The modes are the whole cell's, at the lower cutoff. Structures and charges are r²SCAN's. A way that was still unjoined after a few rounds of NEBs was dropped, unless those put it under every joined hop, in which case more were run. In, Ga and Zn count as bonded to O, F or N within 2.65, 2.35 and 2.5 Å, and to Cl within 0.35 more. Two anions are bonded within 2.1 Å, or 2.3 with Cl. A metal's count of O leaves out an added O₂. Its bond to O is broken or made if it passes that length by 0.15 Å on both sides.", "film's_making": "The film is modelled by 8 cubic, periodic and stoichiometric cells of 168 atoms, with no surface and no hydrogen of their own. A learned potential cooled each from a melt, at 10 K/ps from 1,900 to 700 K, in a swollen box that it then released, which left it less dense, with wider voids. r²SCAN relaxed the cells to zero pressure, though a cube keeps a shear stress of about 1 GPa, and aged them: it put a vacancy (neutral, and +2) or a proton at each O, or a hydride beside each metal atom, relaxed, undid that and relaxed again, and kept any form that was over 0.04 eV lower with no O–O or metal–metal bond. A wider search can still find lower ones. A sputtered or ALD film isn't made so, and its structure may differ.", "known_errors": "At 14 sites of seven such defects in two compositions, r²SCAN's search was repeated with about twice the starts and paths. Two, of F and Cl in an O's place, found lower starts and hadn't ended. Of the others' 14 lowest barriers, eight stayed within 0.05 eV, and six fell, by 3 to 23%, so a lower hop is often missed. Converged again in cells four times as large, in r²SCAN at the lower cutoff, 13 barriers moved by 0.06 eV (root mean square; 4% of their mean), and one of them by about 20%. Another, which moves 26 atoms, didn't converge there. At the same structures, 94 r²SCAN barriers, none of them O₂'s, differed in VASP by 0.05 eV (root mean square; 4% of their mean), and the oxide ion's by 9%. Against the RPA at the same structures, 131 barriers of F, Cl, N₂ and the oxide ion differed by 8% in r²SCAN, 4% in HSE06, 5% in DD-PBE0 and 14% in HISS (root mean squares, over their mean of 1.3 eV). These defects' prefactors weren't tested, and nor was the harmonic approximation.", "lab_check": "We know of no measured barrier or rate that is surely this defect's, so these values are unchecked.", "cell": {"atoms": "In24 Ga24 Zn24 O96", "side_Å": 13.71, "film's_density_g/cm³": 4.75}, "site": "cell 4, site 166, an O that was chosen at random, apart from its cell's others", "charges": [{"charge": "−1", "start": {"it_is": "a fluoride ion", "its_anions": [{"atom": "F", "its_metals_(and_how_many_O_each_has)": "In at 2.10 Å (4 O), In at 2.23 Å (4 O)", "Bader_charge_e": -0.78}]}, "search": "42 relaxations at neighbouring places, 52 NEBs and 66 saddles, some of which may be the same", "hops": [{"hop": "F moves to another place", "its_move_Å": 2.33, "its_metals": {"kept": "none", "lost": "In2", "gained": "InGa"}, "saddles_on_the_way": 3, "film's_change": {"furthest_move": "F by 2.33 Å", "move_over_0.5_Å": "1 F, 6 O, 3 In and 1 Zn", "bonds_broken": "2 In–O and 1 Zn–O", "bonds_made": "4 In–O and 1 Zn–O"}, "saddle": {"its_unstable_mode_moves_most": "F", "its_anions": [{"atom": "F", "its_metals_(and_how_many_O_each_has)": "In at 2.16 Å (4 O), Ga at 2.24 Å (4 O)", "Bader_charge_e": -0.8}], "atoms_within_3.5_Å_of_the_moving_F_xyz": "F 0.00 0.00 0.00; In 0.75 1.07 -1.71; Ga -0.90 -2.02 -0.34; O -2.31 -1.00 -0.87; O 0.87 -2.55 -0.15; O 2.54 0.24 -1.17; Zn 2.25 -1.63 -1.18; In 0.66 0.29 2.98; O -0.75 2.53 -1.65; O -1.44 -2.36 1.46; O 2.18 1.33 2.14; Ga 1.83 -2.51 1.47", "imaginary_wavenumber_cm⁻¹": 80}, "end": {"it_is": "a fluoride ion", "its_anions": [{"atom": "F", "its_metals_(and_how_many_O_each_has)": "Ga at 1.96 Å (4 O), In at 2.15 Å (4 O)", "Bader_charge_e": -0.8}]}, "end_over_the_start_eV": {"r²SCAN": 0.86, "HSE06": 1.06, "DD-PBE0": 1.05, "HISS": 1.1, "HSE06, relaxed": 1.07}, "barrier_eV": {"r²SCAN": 1.07, "HSE06": 1.3, "DD-PBE0": 1.31, "HISS": 1.36, "HSE06, relaxed": 1.3}, "barrier's_range_across_methods": {"eV": 0.29, "percent_of_their_mean": 23}, "zero-point_change_eV": -0.01, "rates": {"100 °C": {"prefactor_THz": 1.6, "log10_of_the_rate_per_second": {"r²SCAN": -2.3, "HSE06": -5.3, "DD-PBE0": -5.5, "HISS": -6.2, "HSE06, relaxed": -5.4}, "range_in_decades": 3.9}, "250 °C": {"prefactor_THz": 1.5, "log10_of_the_rate_per_second": {"r²SCAN": 1.8, "HSE06": -0.3, "DD-PBE0": -0.5, "HISS": -1.0, "HSE06, relaxed": -0.4}, "range_in_decades": 2.8}, "400 °C": {"prefactor_THz": 1.4, "log10_of_the_rate_per_second": {"r²SCAN": 4.1, "HSE06": 2.4, "DD-PBE0": 2.3, "HISS": 1.9, "HSE06, relaxed": 2.4}, "range_in_decades": 2.2}}}, {"hop": "F moves to another place", "its_move_Å": 4.62, "its_metals": {"kept": "none", "lost": "In2", "gained": "GaZn"}, "saddles_on_the_way": 4, "film's_change": {"furthest_move": "F by 4.62 Å", "move_over_0.5_Å": "1 F, 1 Zn, 3 O and 4 In", "bonds_broken": "2 In–O and 2 Zn–O", "bonds_made": "3 In–O"}, "saddle": {"its_unstable_mode_moves_most": "F", "its_anions": [{"atom": "F", "its_metals_(and_how_many_O_each_has)": "Zn at 1.86 Å (2 O), Zn at 2.47 Å (4 O)", "Bader_charge_e": -0.77}], "atoms_within_3.5_Å_of_the_moving_F_xyz": "F 0.00 0.00 0.00; Zn 1.04 0.16 1.53; Zn -0.06 -2.43 0.46; O 0.68 -2.16 -1.44; In 2.45 -0.87 -0.84; O 2.58 0.73 0.55; O -1.05 -1.64 2.07; O -2.27 -1.63 -0.51; Ga -2.57 -0.99 1.19; O 1.89 -2.29 0.95; In -1.11 -1.79 -2.44; O -2.86 0.85 1.29", "imaginary_wavenumber_cm⁻¹": 73}, "end": {"it_is": "a fluoride ion", "its_anions": [{"atom": "F", "its_metals_(and_how_many_O_each_has)": "Zn at 1.83 Å (2 O), Ga at 2.21 Å (4 O)", "Bader_charge_e": -0.77}]}, "end_over_the_start_eV": {"r²SCAN": 0.98, "HSE06": 1.11, "DD-PBE0": 1.14, "HISS": 1.15}, "barrier_eV": {"r²SCAN": 1.25, "HSE06": 1.48, "DD-PBE0": 1.55, "HISS": 1.62, "HSE06, relaxed": 1.49}, "barrier's_range_across_methods": {"eV": 0.37, "percent_of_their_mean": 25}, "zero-point_change_eV": -0.06, "other_saddles_that_slow_it": [{"over_r²SCAN's_highest_eV": {"r²SCAN": -0.07, "HSE06": -0.24, "DD-PBE0": -0.34, "HISS": -0.4}, "imaginary_wavenumber_cm⁻¹": 79, "zero-point_change_eV": 0.0, "prefactor_THz": {"100 °C": 18.0, "250 °C": 20.0, "400 °C": 21.0}}], "rates": {"100 °C": {"prefactor_THz": 27.0, "log10_of_the_rate_per_second": {"r²SCAN": -3.5, "HSE06": -6.6, "DD-PBE0": -7.5, "HISS": -8.5, "HSE06, relaxed": -6.7}, "range_in_decades": 5.0}, "250 °C": {"prefactor_THz": 22.0, "log10_of_the_rate_per_second": {"r²SCAN": 1.2, "HSE06": -0.9, "DD-PBE0": -1.6, "HISS": -2.3, "HSE06, relaxed": -1.0}, "range_in_decades": 3.5}, "400 °C": {"prefactor_THz": 20.0, "log10_of_the_rate_per_second": {"r²SCAN": 3.9, "HSE06": 2.2, "DD-PBE0": 1.7, "HISS": 1.2, "HSE06, relaxed": 2.1}, "range_in_decades": 2.7}}, "notes": ["At the end, relaxing in HSE06 led to another structure, with a move of 1.6 Å, so that has no value.", "Its rates count the other saddle given too, while the barrier and the prefactor beside them are those of r²SCAN's highest alone. A height over it is from single points at both saddles, as the search left them, with spin tested only at a narrow gap. Relaxed HSE06 takes HSE06's."]}], "barriers_of_the_other_hops_that_were_found,_in_r²SCAN_at_the_lower_cutoff_eV": [1.36, 1.44, 1.52, 2.0, 2.17], "notes": ["While its hops were searched, it settled 0.11 eV under the first search's lowest form, in r²SCAN, and they start from there.", "r²SCAN's search also met a minimum 0.12 eV under the start, with the defect 5.4 Å away and 6 of the atoms moved by over 0.5 Å."]}], "note_on_the_runs": "A run of rough relaxations has up to four, with the time of all and the steps of the longest.", "run_times": ["rough r²SCAN relaxations of a search, in our DFT code, 12 runs (169 atoms): 188 to 3,054 s each on 4 vCPUs (AMD EPYC, Intel Xeon).", "rough r²SCAN bands, with their saddles and descents, in our DFT code, 52 runs (169 atoms): 312 to 8,294 s each on 4 vCPUs (AMD EPYC, Intel Xeon).", "r²SCAN saddle search and single point, in our DFT code, 2 runs (169 atoms): 299 to 746 s each on 8 vCPUs (AMD EPYC, Intel Xeon).", "single points in HSE06, DD-PBE0, HISS, with the search for lower states, in our DFT code, 4 runs (169 atoms): 40 to 45 s each on one H100.", "HSE06 saddle search and single point, in our DFT code, 2 runs (169 atoms): 35 to 44 s each on one H100.", "r²SCAN relaxation and single point, in our DFT code, 2 runs (169 atoms): 209 to 471 s each on 8 vCPUs (AMD EPYC, Intel Xeon).", "HSE06 relaxation and single point, in our DFT code, 2 runs (169 atoms): 25 to 31 s each on one H100.", "the whole cell's rough r²SCAN force constants, by finite differences, in our DFT code, 4 runs (169 atoms): 248 to 274 s each on one H100.", "single points in r²SCAN, HSE06, DD-PBE0, HISS, with the search for lower states, in our DFT code, 2 runs (169 atoms): 44 to 47 s each on one H100."]}